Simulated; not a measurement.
{"subject": "Diffusion of Al along the Σ13 (431)[-111] symmetric tilt boundary of Cu (fcc)", "series": ["Solutes and the host's own atoms diffusing along the Σ13 (431)[-111] symmetric tilt boundary of Cu (fcc), in which the moving element changes", "Diffusion of Al along grain boundaries of Cu (fcc), in which the boundary changes", "Diffusion of Al along the Σ13 (431)[-111] symmetric tilt boundary of metals, in which the host changes"], "method": "Plane-wave PAW r²SCAN, at a cutoff of 450 eV, with no spin–orbit coupling, zero-point energy, tunnelling or entropy. The periodic cell has 204 sites and one defect, 9.8 Å from its images. Its size is fixed, as are the atoms at its second boundary, 12.2 Å away. The perfect crystal's cell has 108 sites, and meshes that are about as dense. A learned potential proposed the defect's forms and the hops between them, some of several atoms at once, within about 4.5 Å of the boundary. An optimiser of ours then relaxed on r²SCAN's forces the forms that might be lowest, and the forms and saddles of the lowest routes, aiming at 0.03 eV/Å, on 4 k-points and with a Gaussian smearing of 0.25 eV. Those runs had no spin. It passed by those of the host's hops that the potential, corrected by the case's DFT results, put about 0.3 eV or more under their route's top. Hops in which atoms pass from site to site in a ring round the cell were left out. Each relaxed hop was traced from end to end, in steps that move no atom by more than about 1 Å, so a short one may have no points but its ends and its top. No frequencies were calculated. Each energy is a single point on 25 k-points, with a search for lower electronic states, extrapolated from a smearing of 0.15 eV. There the program solves a few k-points and interpolates to the rest, and the search's trials take a coarser mesh. The other methods are such single points on r²SCAN's deciding structures, on 25 k-points, scaled to their own volume of Cu: PBEsol (360 eV, lengths × 0.9964) and RPBE (360 eV, lengths × 1.0269). Lengths, charges and moments are r²SCAN's. A route is a chain of hops that carries Al on without end, at least partly along the named direction, and its migration barrier is its highest point over that defect's lowest form. A guest and its vacancy or extra atom travel together, within about half the cell's width, so routes on which they part are left out. Each activation energy counts from the lowest state in its own cell, so where the boundary binds the mover it can have a higher one than the crystal and still carry more. An activation energy adds the cost of forming that defect from the lowest state of Al in the same cell, with the host's atoms taken from or given to the perfect crystal.", "known_errors": "In random cases without a gap, a second search, twice as hard and on another potential, changed the easiest direction's value by 0.03 eV on average (2% of the mean value), and by over 0.1 eV in 4 of 32, and the other direction's by 0.02 eV on average (1% of the mean value), and by over 0.1 eV in 3 of 32. In tests, mostly of metals' grain boundaries, a new search in a cell of about twice the area changed the easiest direction's value by 0.15 eV on average (8% of the mean value), and by over 0.1 eV in 7 of 12, and the other direction's by 0.13 eV on average (6% of the mean value), and by over 0.1 eV in 3 of 11. One ordered boundary or interface at 0 K isn't a real one, which is more disordered and has many routes.", "lab_check": "This sort missed its lab check, of activation energies in metals. Differences between guests in one metal were off by 0.41 eV, or 148% of their measured size. Differences between metals' self-diffusion were off by 0.50 eV, or 54% of their measured size. Most guests' measurements are of the triple product, which includes segregation, and were compared with the route's top over the guest in the perfect crystal. The median of three of our higher-energy boundaries stood for a polycrystal. Each was taken in its easiest direction, though a real polycrystal needs the harder ones too.", "clean_boundary": {"method": "r²SCAN", "crystal": "fcc", "sigma": 13, "disorientation_deg": 27.8, "energy_J_m2": 0.94, "excess_volume_A": 0.28, "work_of_separation_J_m2": 2.81, "roomiest_hole_radius_A": 1.92, "roomiest_hole_radius_in_the_bulk_A": 1.79, "repeat_in_coincidence_cells": 1, "found_by": "A search of 692 trials on interatomic potentials, ranked by the learned PET-MAD, varied the grains' slide, the boundary's number of atoms and its repeat, at the crystal's composition. r²SCAN relaxed the lowest candidates, and this is the lowest of those that ended soundly, or the simplest that ties with it. Another form lies within 3% of its energy."}, "in_the_perfect_crystal": [{"defect": "Al on a site", "searched": {"PET-MAD": {"starts": 5, "forms": 1}, "r²SCAN": {"forms": 1}}, "forms": [{"form": "A", "Al": {"neighbours_A": {"Cu": [2.54, 2.54, 2.54, 2.54, 2.54, 2.54, 2.54, 2.55, 2.55, 2.55, 2.55, 2.55]}, "next_atom_beyond_those_A": 3.58, "Voronoi_volume_A3": 11.7, "from_the_nearest_Cu_site_A": 0.0, "Bader_charge_e": 1.75}, "over_the_lowest_form_eV": {"r²SCAN": 0.0}}], "lowest_form_over_the_lowest_state_of_Al_here_eV": {"r²SCAN": 0.0, "PBEsol": 0.0, "RPBE": 0.0}}, {"defect": "Al in place of Cu, with one Cu vacancy", "searched": {"PET-MAD": {"starts": 20, "forms": 8, "paths": 22}, "r²SCAN": {"forms": 8, "paths": 2, "further_tops_looked_at": 5}}, "forms": [{"form": "A", "Al": {"neighbours_A": {"Cu": [2.51, 2.51, 2.51, 2.51, 2.53, 2.53, 2.57, 2.57, 2.57, 2.57, 2.6]}, "next_atom_beyond_those_A": 3.49, "Voronoi_volume_A3": 12.6, "from_the_nearest_Cu_site_A": 0.07, "Bader_charge_e": 1.7}, "emptiest_Cu_site_before_it_was_emptied": {"neighbours_A": {"Cu": [2.53, 2.53, 2.53, 2.53, 2.53, 2.53, 2.53, 2.53, 2.53, 2.53, 2.53, 2.53]}, "next_atom_beyond_those_A": 3.58, "Voronoi_volume_A3": 11.4}, "nearest_atom_to_that_site_now_A": 2.46, "Al_to_that_A": 2.46, "over_the_lowest_form_eV": {"r²SCAN": 0.0}}, {"form": "B", "Al": {"neighbours_A": {"Cu": [2.54, 2.54, 2.54, 2.54, 2.54, 2.54, 2.54, 2.54, 2.55, 2.55, 2.55, 2.55]}, "next_atom_beyond_those_A": 3.58, "Voronoi_volume_A3": 11.6, "from_the_nearest_Cu_site_A": 0.02, "Bader_charge_e": 1.76}, "emptiest_Cu_site_before_it_was_emptied": {"neighbours_A": {"Cu": [2.53, 2.53, 2.53, 2.53, 2.53, 2.53, 2.53, 2.53, 2.53, 2.53, 2.53, 2.53]}, "next_atom_beyond_those_A": 3.58, "Voronoi_volume_A3": 11.4}, "nearest_atom_to_that_site_now_A": 2.49, "Al_to_that_A": 3.56, "over_the_lowest_form_eV": {"r²SCAN": 0.02}}], "lowest_form_over_the_lowest_state_of_Al_here_eV": {"r²SCAN": 1.13, "PBEsol": 1.2, "RPBE": 0.98}, "main_hops": [{"hop": 1, "between_forms": ["A", "A"], "atoms_that_move_A": [["Al", 2.38]], "Al_at_the_top": {"neighbours_A": {"Cu": [2.35, 2.35, 2.35, 2.35, 2.73, 2.73, 2.73, 2.73]}, "next_atom_beyond_those_A": 3.31, "Voronoi_volume_A3": 14.5, "Bader_charge_e": 1.72}, "top_over_its_two_ends_eV": {"r²SCAN": [0.68, 0.68]}, "top_over_the_lowest_form_eV": {"r²SCAN": 0.68}}, {"hop": 2, "between_forms": ["A", "B"], "atoms_that_move_A": [["Cu", 2.46]], "Cu_at_the_top": {"neighbours_A": {"Cu": [2.33, 2.34, 2.35, 2.35, 2.7, 2.72, 2.74], "Al": [2.7]}, "next_atom_beyond_those_A": 3.3, "Voronoi_volume_A3": 14.4, "Bader_charge_e": 0.02}, "top_over_its_two_ends_eV": {"r²SCAN": [0.76, 0.74]}, "top_over_the_lowest_form_eV": {"r²SCAN": 0.76}}], "lowest_route_in_any_direction": {"hops_in_a_repeat": 7, "repeat_A": 2.53, "highest_hop": 2, "migration_barrier_eV": {"r²SCAN": 0.76, "PBEsol": 0.78, "RPBE": 0.65}}}, {"defect": "Al as an interstitial, or on a site beside an interstitial Cu atom", "not_calculated": "The learned potential put this defect's forms, and any routes that it found, over 1 eV above another's."}], "at_the_boundary": [{"defect": "Al on a site", "searched": {"PET-MAD": {"starts": 30, "forms": 14}, "r²SCAN": {"forms": 4}}, "forms": [{"form": "A", "Al": {"height_A": 0.01, "neighbours_A": {"Cu": [2.51, 2.54, 2.58, 2.58, 2.62, 2.63, 2.65, 2.65, 2.67]}, "next_atom_beyond_those_A": 3.1, "Voronoi_volume_A3": 14.0, "from_the_nearest_Cu_site_A": 0.04, "Bader_charge_e": 1.5}, "over_the_lowest_form_eV": {"r²SCAN": 0.0}}, {"form": "B", "Al": {"height_A": 0.0, "neighbours_A": {"Cu": [2.44, 2.52, 2.57, 2.57, 2.64, 2.65, 2.66, 2.66, 2.67, 2.82, 2.82, 2.87, 2.87]}, "next_atom_beyond_those_A": 3.57, "Voronoi_volume_A3": 13.1, "from_the_nearest_Cu_site_A": 0.03, "Bader_charge_e": 1.53}, "over_the_lowest_form_eV": {"r²SCAN": 0.07}}, {"form": "C", "Al": {"height_A": 1.51, "neighbours_A": {"Cu": [2.46, 2.49, 2.53, 2.54, 2.58, 2.62, 2.62, 2.64, 2.64, 2.69, 2.71]}, "next_atom_beyond_those_A": 3.11, "Voronoi_volume_A3": 12.8, "from_the_nearest_Cu_site_A": 0.09, "Bader_charge_e": 1.58}, "over_the_lowest_form_eV": {"r²SCAN": 0.09}}], "lowest_form_over_the_lowest_state_of_Al_here_eV": {"r²SCAN": 0.0, "PBEsol": 0.0, "RPBE": 0.0}}, {"defect": "Al in place of Cu, with one Cu vacancy", "searched": {"PET-MAD": {"starts": 292, "forms": 207, "paths": 634}, "r²SCAN": {"forms": 38, "paths": 21, "further_tops_looked_at": 18}}, "forms": [{"form": "A", "Al": {"height_A": 0.01, "neighbours_A": {"Cu": [2.46, 2.58, 2.58, 2.59, 2.68, 2.69, 2.7, 2.71, 2.79, 2.79, 3.04, 3.05, 3.09, 3.1]}, "next_atom_beyond_those_A": 3.43, "Voronoi_volume_A3": 13.9, "from_the_nearest_Cu_site_A": 0.18, "Bader_charge_e": 1.38}, "emptiest_Cu_site_before_it_was_emptied": {"height_A": 0.0, "neighbours_A": {"Cu": [2.29, 2.29, 2.42, 2.42, 2.43, 2.47, 2.49, 2.5, 2.5]}, "next_atom_beyond_those_A": 3.2, "Voronoi_volume_A3": 11.4}, "nearest_atom_to_that_site_now_A": 1.87, "Al_to_that_A": 2.32, "over_the_lowest_form_eV": {"r²SCAN": 0.0}}, {"form": "B", "Al": {"height_A": 0.01, "neighbours_A": {"Cu": [2.51, 2.53, 2.57, 2.58, 2.6, 2.61, 2.66, 2.67, 2.67]}, "next_atom_beyond_those_A": 3.09, "Voronoi_volume_A3": 13.9, "from_the_nearest_Cu_site_A": 0.07, "Bader_charge_e": 1.52}, "emptiest_Cu_site_before_it_was_emptied": {"height_A": 0.0, "neighbours_A": {"Cu": [2.29, 2.29, 2.42, 2.42, 2.43, 2.47, 2.49, 2.5, 2.5]}, "next_atom_beyond_those_A": 3.2, "Voronoi_volume_A3": 11.4}, "nearest_atom_to_that_site_now_A": 1.85, "Al_to_that_A": 4.15, "over_the_lowest_form_eV": {"r²SCAN": 0.01}}, {"form": "C", "Al": {"height_A": 1.61, "neighbours_A": {"Cu": [2.51, 2.53, 2.55, 2.56, 2.57, 2.58, 2.6, 2.74, 2.81, 2.88, 2.9, 3.06]}, "next_atom_beyond_those_A": 3.3, "Voronoi_volume_A3": 13.9, "from_the_nearest_Cu_site_A": 0.62, "Bader_charge_e": 1.48}, "emptiest_Cu_site_before_it_was_emptied": {"height_A": 0.0, "neighbours_A": {"Cu": [2.29, 2.29, 2.42, 2.42, 2.43, 2.47, 2.49, 2.5, 2.5]}, "next_atom_beyond_those_A": 3.2, "Voronoi_volume_A3": 11.4}, "nearest_atom_to_that_site_now_A": 1.69, "Al_to_that_A": 1.69, "over_the_lowest_form_eV": {"r²SCAN": 0.03}}, {"form": "D", "Al": {"height_A": 0.0, "neighbours_A": {"Cu": [2.45, 2.56, 2.57, 2.57, 2.62, 2.62, 2.64, 2.64, 2.69, 2.81, 2.81, 2.89, 2.9]}, "next_atom_beyond_those_A": 3.53, "Voronoi_volume_A3": 13.0, "from_the_nearest_Cu_site_A": 0.05, "Bader_charge_e": 1.52}, "emptiest_Cu_site_before_it_was_emptied": {"height_A": 0.0, "neighbours_A": {"Cu": [2.29, 2.29, 2.42, 2.42, 2.43, 2.47, 2.49, 2.5, 2.5]}, "next_atom_beyond_those_A": 3.2, "Voronoi_volume_A3": 11.4}, "nearest_atom_to_that_site_now_A": 1.83, "Al_to_that_A": 4.91, "over_the_lowest_form_eV": {"r²SCAN": 0.08}}, {"form": "E", "Al": {"height_A": 1.25, "neighbours_A": {"Cu": [2.44, 2.47, 2.55, 2.56, 2.57, 2.6, 2.62, 2.64, 2.64, 2.66, 2.67, 2.94]}, "next_atom_beyond_those_A": 3.41, "Voronoi_volume_A3": 12.6, "from_the_nearest_Cu_site_A": 0.17, "Bader_charge_e": 1.6}, "emptiest_Cu_site_before_it_was_emptied": {"height_A": 1.17, "neighbours_A": {"Cu": [2.33, 2.43, 2.43, 2.45, 2.46, 2.5, 2.54, 2.56, 2.57, 2.61, 2.64]}, "next_atom_beyond_those_A": 3.42, "Voronoi_volume_A3": 11.5}, "nearest_atom_to_that_site_now_A": 2.02, "Al_to_that_A": 4.14, "over_the_lowest_form_eV": {"r²SCAN": 0.78}}, {"form": "F", "Al": {"height_A": 0.01, "neighbours_A": {"Cu": [2.4, 2.58, 2.58, 2.6, 2.6, 2.6, 2.61, 2.66]}, "next_atom_beyond_those_A": 2.97, "Voronoi_volume_A3": 14.1, "from_the_nearest_Cu_site_A": 0.05, "Bader_charge_e": 1.5}, "emptiest_Cu_site_before_it_was_emptied": {"height_A": 0.0, "neighbours_A": {"Cu": [2.46, 2.46, 2.47, 2.47, 2.47, 2.5, 2.54, 2.54, 2.54, 2.55, 2.55]}, "next_atom_beyond_those_A": 3.28, "Voronoi_volume_A3": 11.4}, "nearest_atom_to_that_site_now_A": 2.12, "Al_to_that_A": 2.52, "over_the_lowest_form_eV": {"r²SCAN": 0.85}}, {"form": "G", "Al": {"height_A": 0.0, "neighbours_A": {"Cu": [2.47, 2.47, 2.52, 2.52, 2.53, 2.55, 2.55, 2.56, 2.56, 2.6]}, "next_atom_beyond_those_A": 3.37, "Voronoi_volume_A3": 13.7, "from_the_nearest_Cu_site_A": 0.14, "Bader_charge_e": 1.64}, "emptiest_Cu_site_before_it_was_emptied": {"height_A": 0.0, "neighbours_A": {"Cu": [2.49, 2.54, 2.55, 2.55, 2.58, 2.58, 2.64, 2.64, 2.67]}, "next_atom_beyond_those_A": 3.11, "Voronoi_volume_A3": 13.7}, "nearest_atom_to_that_site_now_A": 2.4, "Al_to_that_A": 2.4, "over_the_lowest_form_eV": {"r²SCAN": 1.04}}, {"form": "H", "Al": {"height_A": 0.0, "neighbours_A": {"Cu": [2.48, 2.48, 2.48, 2.48, 2.53, 2.54, 2.55, 2.62, 2.63, 2.66]}, "next_atom_beyond_those_A": 3.23, "Voronoi_volume_A3": 13.5, "from_the_nearest_Cu_site_A": 0.17, "Bader_charge_e": 1.62}, "emptiest_Cu_site_before_it_was_emptied": {"height_A": 0.0, "neighbours_A": {"Cu": [2.43, 2.5, 2.54, 2.54, 2.61, 2.61, 2.64, 2.64, 2.67, 2.8, 2.8, 2.89, 2.89]}, "next_atom_beyond_those_A": 3.54, "Voronoi_volume_A3": 12.8}, "nearest_atom_to_that_site_now_A": 2.22, "Al_to_that_A": 2.34, "over_the_lowest_form_eV": {"r²SCAN": 1.05}}, {"form": "I", "Al": {"height_A": 1.29, "neighbours_A": {"Cu": [2.48, 2.5, 2.53, 2.54, 2.56, 2.56, 2.59, 2.59, 2.61, 2.62, 2.64, 2.78]}, "next_atom_beyond_those_A": 3.47, "Voronoi_volume_A3": 12.2, "from_the_nearest_Cu_site_A": 0.05, "Bader_charge_e": 1.65}, "emptiest_Cu_site_before_it_was_emptied": {"height_A": 2.39, "neighbours_A": {"Cu": [2.46, 2.46, 2.5, 2.5, 2.51, 2.53, 2.54, 2.57, 2.57, 2.58, 2.59]}, "next_atom_beyond_those_A": 3.11, "Voronoi_volume_A3": 11.9}, "nearest_atom_to_that_site_now_A": 2.32, "Al_to_that_A": 4.25, "over_the_lowest_form_eV": {"r²SCAN": 1.07}}], "lowest_form_over_the_lowest_state_of_Al_here_eV": {"r²SCAN": 0.15, "PBEsol": 0.18, "RPBE": 0.13}, "main_hops": [{"hop": 1, "between_forms": ["I", "one that isn't listed"], "atoms_that_move_A": [["Cu", 2.44], ["Cu", 1.84]], "Cu_at_the_top": {"height_A": 2.22, "neighbours_A": {"Cu": [2.29, 2.31, 2.37, 2.52, 2.53, 2.71, 2.8]}, "next_atom_beyond_those_A": 2.94, "Voronoi_volume_A3": 14.2, "Bader_charge_e": 0.07}, "top_over_the_lowest_form_eV": {"r²SCAN": 1.22}}, {"hop": 2, "between_forms": ["one that isn't listed", "E"], "atoms_that_move_A": [["Al", 2.3], ["Cu", 2.03]], "Al_at_the_top": {"height_A": 1.28, "neighbours_A": {"Cu": [2.37, 2.42, 2.53, 2.62, 2.62, 2.71, 2.85, 2.91, 2.97]}, "next_atom_beyond_those_A": 3.13, "Voronoi_volume_A3": 15.2, "Bader_charge_e": 1.49}, "top_over_the_lowest_form_eV": {"r²SCAN": 1.23}}, {"hop": 3, "between_forms": ["I", "E"], "atoms_that_move_A": [["Cu", 2.29]], "Cu_at_the_top": {"height_A": 1.54, "neighbours_A": {"Cu": [2.31, 2.38, 2.45, 2.47, 2.59, 2.6, 2.61]}, "next_atom_beyond_those_A": 2.89, "Voronoi_volume_A3": 14.3, "Bader_charge_e": 0.05}, "top_over_its_two_ends_eV": {"r²SCAN": [0.19, 0.48]}, "top_over_the_lowest_form_eV": {"r²SCAN": 1.26}}, {"hop": 4, "between_forms": ["H", "D"], "atoms_that_move_A": [["Al", 2.28], ["Cu", 2.26]], "Al_at_the_top": {"height_A": 0.0, "neighbours_A": {"Cu": [2.41, 2.41, 2.43, 2.43, 2.52, 2.68, 2.76, 2.76, 2.87, 2.87]}, "next_atom_beyond_those_A": 3.22, "Voronoi_volume_A3": 13.6, "Bader_charge_e": 1.62}, "top_over_its_two_ends_eV": {"r²SCAN": [0.2, 1.17]}, "top_over_the_lowest_form_eV": {"r²SCAN": 1.26}}, {"hop": 5, "between_forms": ["one that isn't listed", "one that isn't listed"], "atoms_that_move_A": [["Al", 2.3]], "Al_at_the_top": {"height_A": 0.77, "neighbours_A": {"Cu": [2.41, 2.43, 2.45, 2.47, 2.6, 2.75, 2.87, 2.89, 2.94]}, "next_atom_beyond_those_A": 3.1, "Voronoi_volume_A3": 15.2, "Bader_charge_e": 1.53}, "top_over_the_lowest_form_eV": {"r²SCAN": 1.26}}, {"hop": 6, "between_forms": ["one that isn't listed", "one that isn't listed"], "atoms_that_move_A": [["Cu", 2.41]], "Cu_at_the_top": {"height_A": 1.61, "neighbours_A": {"Al": [2.33], "Cu": [2.36, 2.44, 2.5, 2.55, 2.57, 2.66]}, "next_atom_beyond_those_A": 2.93, "Voronoi_volume_A3": 14.2, "Bader_charge_e": -0.25}, "top_over_the_lowest_form_eV": {"r²SCAN": 1.31}}, {"hop": 7, "between_forms": ["G", "F"], "atoms_that_move_A": [["Al", 2.38]], "Al_at_the_top": {"height_A": 0.0, "neighbours_A": {"Cu": [2.41, 2.53, 2.53, 2.57, 2.57]}, "next_atom_beyond_those_A": 2.91, "Voronoi_volume_A3": 16.5, "Bader_charge_e": 1.48}, "top_over_its_two_ends_eV": {"r²SCAN": [0.28, 0.47]}, "top_over_the_lowest_form_eV": {"r²SCAN": 1.32}}], "lowest_route_along_[-111]": {"hops_in_a_repeat": 14, "repeat_A": {"[-111]": 6.19, "[2-57]": 0.0}, "highest_hop": 4, "migration_barrier_eV": {"r²SCAN": 1.26, "PBEsol": 1.35, "RPBE": 1.06}}, "lowest_route_along_[2-57]": {"hops_in_a_repeat": 18, "repeat_A": {"[-111]": 2.06, "[2-57]": 5.26}, "highest_hop": 7, "migration_barrier_eV": {"r²SCAN": 1.32, "PBEsol": 1.41, "RPBE": 1.14}}}, {"defect": "Al as an interstitial, or on a site beside an interstitial Cu atom", "searched": {"PET-MAD": {"starts": 208, "forms": 44, "paths": 180}, "r²SCAN": {"forms": 15, "paths": 12, "further_tops_looked_at": 10}}, "forms": [{"form": "A", "Al": {"height_A": 0.0, "neighbours_A": {"Cu": [2.45, 2.54, 2.58, 2.59, 2.63, 2.63, 2.67, 2.67, 2.67, 2.85, 2.86, 2.86, 2.87]}, "next_atom_beyond_those_A": 3.56, "Voronoi_volume_A3": 13.3, "from_the_nearest_Cu_site_A": 0.03, "Bader_charge_e": 1.51}, "Cu_atom_farthest_off_a_site": {"height_A": 1.12, "neighbours_A": {"Cu": [2.23, 2.31, 2.39, 2.42, 2.43, 2.45, 2.52, 2.53, 2.55, 2.72]}, "next_atom_beyond_those_A": 3.28, "Voronoi_volume_A3": 11.3, "from_the_nearest_Cu_site_A": 1.16}, "Al_to_that_A": 4.55, "host_atoms_well_off_their_sites": 2, "over_the_lowest_form_eV": {"r²SCAN": 0.0}}, {"form": "B", "Al": {"height_A": 1.45, "neighbours_A": {"Cu": [2.45, 2.52, 2.55, 2.56, 2.58, 2.6, 2.63, 2.63, 2.66, 2.76, 2.8, 3.03, 3.06]}, "next_atom_beyond_those_A": 3.5, "Voronoi_volume_A3": 12.9, "from_the_nearest_Cu_site_A": 0.15, "Bader_charge_e": 1.54}, "Cu_atom_farthest_off_a_site": {"height_A": 1.12, "neighbours_A": {"Cu": [2.23, 2.3, 2.4, 2.41, 2.44, 2.46, 2.52, 2.53, 2.53, 2.74]}, "next_atom_beyond_those_A": 3.27, "Voronoi_volume_A3": 11.3, "from_the_nearest_Cu_site_A": 1.16}, "Al_to_that_A": 4.32, "host_atoms_well_off_their_sites": 2, "over_the_lowest_form_eV": {"r²SCAN": 0.04}}, {"form": "C", "Al": {"height_A": 1.55, "neighbours_A": {"Cu": [2.48, 2.51, 2.51, 2.52, 2.53, 2.59, 2.59, 2.63, 2.7, 2.71, 2.84]}, "next_atom_beyond_those_A": 3.16, "Voronoi_volume_A3": 13.1, "from_the_nearest_Cu_site_A": 0.08, "Bader_charge_e": 1.63}, "Cu_atom_farthest_off_a_site": {"height_A": 1.13, "neighbours_A": {"Cu": [2.23, 2.31, 2.39, 2.43, 2.43, 2.51, 2.53, 2.53, 2.76], "Al": [2.48]}, "next_atom_beyond_those_A": 3.27, "Voronoi_volume_A3": 11.3, "from_the_nearest_Cu_site_A": 1.18}, "Al_to_that_A": 2.48, "host_atoms_well_off_their_sites": 2, "over_the_lowest_form_eV": {"r²SCAN": 0.07}}, {"form": "D", "Al": {"height_A": 2.5, "neighbours_A": {"Cu": [2.41, 2.46, 2.49, 2.53, 2.54, 2.55, 2.55, 2.56, 2.57, 2.6, 2.6, 2.7]}, "next_atom_beyond_those_A": 3.42, "Voronoi_volume_A3": 11.6, "from_the_nearest_Cu_site_A": 0.16, "Bader_charge_e": 1.78}, "Cu_atom_farthest_off_a_site": {"height_A": 1.13, "neighbours_A": {"Cu": [2.23, 2.31, 2.39, 2.41, 2.43, 2.45, 2.52, 2.54, 2.56, 2.72]}, "next_atom_beyond_those_A": 3.26, "Voronoi_volume_A3": 11.3, "from_the_nearest_Cu_site_A": 1.17}, "Al_to_that_A": 4.12, "host_atoms_well_off_their_sites": 2, "over_the_lowest_form_eV": {"r²SCAN": 0.16}}, {"form": "E", "Al": {"height_A": 1.94, "neighbours_A": {"Cu": [2.28, 2.41, 2.42, 2.43, 2.48, 2.52, 2.55, 2.57, 2.6, 2.69, 2.84]}, "next_atom_beyond_those_A": 3.35, "Voronoi_volume_A3": 11.8, "from_the_nearest_Cu_site_A": 0.39, "Bader_charge_e": 1.81}, "Cu_atom_farthest_off_a_site": {"height_A": 0.03, "neighbours_A": {"Cu": [2.26, 2.27, 2.33, 2.33, 2.35, 2.49, 2.51, 2.57, 2.59], "Al": [2.28]}, "next_atom_beyond_those_A": 3.53, "Voronoi_volume_A3": 10.3, "from_the_nearest_Cu_site_A": 1.83}, "Al_to_that_A": 2.28, "host_atoms_well_off_their_sites": 1, "over_the_lowest_form_eV": {"r²SCAN": 0.95}}], "lowest_form_over_the_lowest_state_of_Al_here_eV": {"r²SCAN": 0.16, "PBEsol": 0.21, "RPBE": 0.16}, "main_hops": [{"hop": 1, "between_forms": ["B", "C"], "atoms_that_move_A": [["Cu", 2.49], ["Cu", 2.35], ["Cu", 2.26], ["Cu", 1.08], ["Cu", 0.97]], "Cu_at_the_top": {"height_A": 1.93, "neighbours_A": {"Cu": [2.39, 2.43, 2.47, 2.49, 2.53, 2.6, 2.6, 2.61], "Al": [2.52]}, "next_atom_beyond_those_A": 3.13, "Voronoi_volume_A3": 13.4, "Bader_charge_e": -0.15}, "top_over_its_two_ends_eV": {"r²SCAN": [1.17, 1.14]}, "top_over_the_lowest_form_eV": {"r²SCAN": 1.21}}, {"hop": 2, "between_forms": ["one that isn't listed", "B"], "atoms_that_move_A": [["Cu", 2.35], ["Cu", 2.2], ["Al", 1.78], ["Cu", 1.21]], "Al_at_the_top": {"height_A": 0.45, "neighbours_A": {"Cu": [2.28, 2.31, 2.42, 2.43, 2.46, 2.47, 2.52, 2.6, 2.64, 2.78]}, "next_atom_beyond_those_A": 3.22, "Voronoi_volume_A3": 12.1, "Bader_charge_e": 1.82}, "top_over_the_lowest_form_eV": {"r²SCAN": 1.22}}, {"hop": 3, "between_forms": ["D", "E"], "atoms_that_move_A": [["Al", 2.41], ["Cu", 2.21], ["Cu", 1.84], ["Cu", 1.15]], "Al_at_the_top": {"height_A": 2.18, "neighbours_A": {"Cu": [2.3, 2.3, 2.39, 2.42, 2.42, 2.52, 2.55, 2.69, 2.74, 2.82]}, "next_atom_beyond_those_A": 3.06, "Voronoi_volume_A3": 11.9, "Bader_charge_e": 1.77}, "top_over_its_two_ends_eV": {"r²SCAN": [1.08, 0.29]}, "top_over_the_lowest_form_eV": {"r²SCAN": 1.24}}, {"hop": 4, "between_forms": ["one that isn't listed", "one that isn't listed"], "atoms_that_move_A": [["Cu", 1.96], ["Al", 1.61], ["Cu", 1.32]], "Al_at_the_top": {"height_A": 0.12, "neighbours_A": {"Cu": [2.31, 2.33, 2.34, 2.36, 2.36, 2.39, 2.46, 2.52, 2.6, 2.66]}, "next_atom_beyond_those_A": 3.31, "Voronoi_volume_A3": 11.0, "Bader_charge_e": 1.9}, "top_over_the_lowest_form_eV": {"r²SCAN": 1.28}}], "lowest_route_along_[-111]": {"hops_in_a_repeat": 8, "repeat_A": {"[-111]": 4.13, "[2-57]": 5.26}, "highest_hop": 4, "migration_barrier_eV": {"r²SCAN": 1.28, "PBEsol": 1.33, "RPBE": 1.03}}, "lowest_route_along_[2-57]": {"hops_in_a_repeat": 8, "repeat_A": {"[-111]": 4.13, "[2-57]": 5.26}, "highest_hop": 4, "migration_barrier_eV": {"r²SCAN": 1.28, "PBEsol": 1.33, "RPBE": 1.03}}}], "result": {"in the perfect crystal": {"carried_in_r²SCAN_by": "Al in place of Cu, with one Cu vacancy", "activation_energy_eV": {"r²SCAN": 1.88, "PBEsol": 1.98, "RPBE": 1.63}}, "along [-111]": {"carried_in_r²SCAN_by": "Al in place of Cu, with one Cu vacancy", "activation_energy_eV": {"r²SCAN": 1.41, "PBEsol": 1.53, "RPBE": 1.19}}, "along [2-57]": {"carried_in_r²SCAN_by": "Al as an interstitial, or on a site beside an interstitial Cu atom", "activation_energy_eV": {"r²SCAN": 1.44, "PBEsol": 1.54, "RPBE": 1.19}}, "segregation_energy_eV_negative_if_bound": {"r²SCAN": -0.18, "PBEsol": -0.24, "RPBE": -0.11}, "easiest_top_over_the_lowest_state_in_the_perfect_crystal_eV": {"r²SCAN": 1.24, "PBEsol": 1.29, "RPBE": 1.08}, "easiest_direction_less_the_perfect_crystal_eV": {"r²SCAN": -0.47, "PBEsol": -0.45, "RPBE": -0.44}, "agreement": "The methods agree on the sign. In r²SCAN, PBEsol and RPBE the activation energy is lower along the boundary. They span 0.03 eV, or 6% of the largest.", "with_the_segregation_energy_counted": {"about": "That difference plus the segregation energy is the change in the activation energy of the flux of Al, while it's dilute and in equilibrium with the perfect crystal. A strongly bound one soon fills its sites, and then gains less.", "easiest_direction_less_the_perfect_crystal_eV": {"r²SCAN": -0.65, "PBEsol": -0.69, "RPBE": -0.55}, "agreement": "The methods agree on the sign. In r²SCAN, PBEsol and RPBE that flux has a lower activation energy along the boundary. They span 0.14 eV, or 20% of the largest."}, "log10_rates": {"about": "The common logarithm of (kT/h) exp(−E/kT), per second, with that activation energy as E. The prefactor is assumed, and entropies and correlation are left out, so it may be off by a few powers of ten.", "at_100_C": {"easiest direction": {"r²SCAN": -6.2, "PBEsol": -7.8, "RPBE": -3.2, "spread": 4.6}, "perfect crystal": {"r²SCAN": -12.5, "PBEsol": -13.9, "RPBE": -9.1, "spread": 4.8}}, "at_400_C": {"easiest direction": {"r²SCAN": 2.6, "PBEsol": 1.7, "RPBE": 4.2, "spread": 2.5}, "perfect crystal": {"r²SCAN": -0.9, "PBEsol": -1.7, "RPBE": 0.9, "spread": 2.6}}}}, "structures": {"of": "Al in place of Cu, with one Cu vacancy, at the boundary, relaxed in r²SCAN", "cell_A": [[8.2576, 5.2632, 0.0], [-2.0644, 10.5264, 0.0], [0.0, 0.0, 24.3957]], "boundary_at_z_A": 12.2, "symbols": "Cu Cu Cu Cu Cu Cu Cu Cu Cu Cu Cu Cu Cu Cu Cu Cu Cu Cu Cu Cu Cu Cu Cu Cu Cu Cu Cu Cu Cu Cu Cu Cu Cu Cu Cu Cu Cu Cu Cu Cu Cu Cu Cu Cu Cu Cu Cu Cu Cu Cu Cu Cu Cu Cu Cu Cu Cu Cu Cu Cu Cu Cu Cu Cu Cu Cu Cu Cu Cu Cu Cu Cu Cu Cu Cu Cu Cu Cu Cu Cu Cu Cu Cu Cu Cu Cu Cu Cu Cu Cu Cu Cu Cu Cu Cu Cu Cu Cu Cu Cu Cu Cu Cu Cu Cu Cu Cu Cu Cu Cu Cu Cu Cu Cu Cu Cu Cu Cu Cu Cu Cu Cu Cu Cu Cu Cu Cu Cu Cu Cu Cu Cu Cu Cu Cu Cu Cu Cu Cu Cu Cu Cu Cu Cu Cu Cu Cu Cu Cu Cu Cu Cu Cu Cu Cu Cu Cu Cu Cu Cu Cu Cu Cu Cu Cu Cu Cu Cu Cu Cu Cu Cu Cu Cu Cu Cu Cu Cu Cu Cu Cu Cu Cu Cu Cu Cu Cu Cu Cu Cu Cu Cu Cu Cu Cu Cu Cu Cu Cu Cu Cu Cu Al", "lowest_form_A": [[6.18, 1.46, 0.0], [4.1, 2.84, 0.0], [1.8, 4.2, 0.0], [1.98, 0.0, 0.0], [4.14, 0.5, 1.17], [2.09, 2.03, 1.32], [6.15, 3.35, 1.59], [6.15, 3.35, 22.8], [2.09, 2.03, 23.08], [4.14, 0.5, 23.23], [8.25, 6.72, 0.0], [6.16, 8.1, 0.0], [3.86, 9.46, 0.0], [4.05, 5.27, 0.0], [6.21, 5.77, 1.17], [4.15, 7.3, 1.32], [8.21, 8.61, 1.59], [8.21, 8.61, 22.8], [4.15, 7.3, 23.08], [6.21, 5.77, 23.23], [10.31, 11.99, 0.0], [8.23, 13.37, 0.0], [5.92, 14.73, 0.0], [6.11, 10.53, 0.0], [8.27, 11.03, 1.17], [6.22, 12.56, 1.32], [10.28, 13.88, 1.59], [10.28, 13.88, 22.8], [6.22, 12.56, 23.08], [8.27, 11.03, 23.23], [4.13, 4.7, 2.22], [6.24, 0.91, 2.4], [4.14, 2.33, 2.77], [2.03, 3.76, 3.08], [6.21, 5.15, 3.52], [2.08, 1.34, 3.83], [6.19, 2.73, 4.16], [4.11, 4.13, 4.58], [6.2, 0.31, 4.87], [4.13, 1.72, 5.26], [2.04, 3.15, 5.58], [6.18, 4.53, 5.95], [2.07, 0.73, 6.3], [6.18, 2.11, 6.66], [4.1, 3.52, 7.02], [2.03, 4.97, 7.35], [4.14, 1.11, 7.76], [2.04, 2.54, 8.07], [6.15, 3.91, 8.41], [2.07, 0.14, 8.75], [6.2, 1.48, 9.19], [4.08, 2.88, 9.5], [1.99, 4.37, 9.81], [4.2, 0.54, 10.4], [2.06, 1.92, 10.62], [6.13, 3.25, 10.89], [4.08, 4.77, 11.04], [6.23, 5.3, 12.2], [2.04, 3.84, 12.2], [4.08, 2.4, 12.19], [4.08, 4.77, 13.36], [6.13, 3.25, 13.5], [2.07, 1.92, 13.78], [4.21, 0.55, 13.98], [1.99, 4.37, 14.59], [4.08, 2.88, 14.9], [6.2, 1.48, 15.21], [2.07, 0.14, 15.65], [6.15, 3.91, 15.98], [2.05, 2.55, 16.32], [4.14, 1.11, 16.63], [2.04, 4.97, 17.05], [4.1, 3.53, 17.38], [6.19, 2.11, 17.73], [2.07, 0.73, 18.09], [6.18, 4.54, 18.44], [2.04, 3.15, 18.81], [4.13, 1.72, 19.13], [6.2, 0.31, 19.52], [4.11, 4.13, 19.82], [6.19, 2.73, 20.24], [2.08, 1.34, 20.57], [6.21, 5.15, 20.87], [2.03, 3.76, 21.32], [4.14, 2.33, 21.62], [6.24, 0.9, 22.0], [4.13, 4.7, 22.18], [6.19, 9.97, 2.22], [8.31, 6.17, 2.4], [6.2, 7.6, 2.76], [4.09, 9.02, 3.08], [8.27, 10.42, 3.52], [4.14, 6.6, 3.81], [8.25, 8.0, 4.14], [6.17, 9.4, 4.57], [8.27, 5.57, 4.88], [6.19, 6.98, 5.22], [4.11, 8.4, 5.58], [8.24, 9.82, 5.94], [4.12, 5.98, 6.27], [8.25, 7.39, 6.63], [6.17, 8.8, 6.99], [4.11, 10.21, 7.34], [6.19, 6.38, 7.64], [4.11, 7.79, 8.07], [8.22, 9.19, 8.39], [4.09, 5.37, 8.69], [8.27, 6.78, 9.13], [6.16, 8.19, 9.45], [4.07, 9.6, 9.8], [6.16, 5.83, 9.98], [4.15, 7.19, 10.63], [8.19, 8.52, 10.88], [6.13, 10.04, 11.03], [8.29, 10.55, 12.2], [4.06, 9.1, 12.2], [6.19, 7.72, 12.2], [8.49, 6.35, 12.21], [6.13, 10.04, 13.36], [8.2, 8.52, 13.52], [4.15, 7.19, 13.77], [6.17, 5.83, 14.41], [4.07, 9.6, 14.6], [6.17, 8.19, 14.95], [8.28, 6.78, 15.26], [4.09, 5.37, 15.7], [8.22, 9.2, 16.0], [4.11, 7.79, 16.33], [6.19, 6.38, 16.76], [4.11, 10.21, 17.05], [6.17, 8.8, 17.41], [8.26, 7.39, 17.76], [4.12, 5.98, 18.13], [8.24, 9.82, 18.45], [4.11, 8.4, 18.82], [6.2, 6.98, 19.18], [8.27, 5.57, 19.51], [6.17, 9.4, 19.83], [8.25, 8.0, 20.25], [4.14, 6.6, 20.59], [8.27, 10.42, 20.87], [4.09, 9.02, 21.32], [6.2, 7.6, 21.64], [8.31, 6.17, 21.99], [6.19, 9.97, 22.18], [8.26, 15.24, 2.22], [10.37, 11.43, 2.4], [8.27, 12.87, 2.76], [6.16, 14.28, 3.09], [10.34, 15.68, 3.53], [6.21, 11.87, 3.81], [10.32, 13.27, 4.15], [8.24, 14.67, 4.59], [10.32, 10.84, 4.88], [8.26, 12.26, 5.23], [6.18, 13.66, 5.6], [10.31, 15.08, 5.98], [6.18, 11.25, 6.27], [10.32, 12.68, 6.66], [8.24, 14.08, 7.03], [6.18, 15.49, 7.36], [8.26, 11.67, 7.64], [6.17, 13.06, 8.09], [10.29, 14.49, 8.48], [6.16, 10.64, 8.68], [10.34, 12.06, 9.17], [8.23, 13.47, 9.48], [6.12, 14.9, 9.81], [8.22, 11.09, 9.98], [6.21, 12.45, 10.64], [10.26, 13.83, 10.94], [8.22, 15.31, 11.05], [6.17, 14.37, 12.2], [8.26, 12.98, 12.2], [10.55, 11.62, 12.21], [8.22, 15.3, 13.34], [10.26, 13.84, 13.46], [6.21, 12.45, 13.76], [8.23, 11.09, 14.41], [6.12, 14.9, 14.58], [8.23, 13.47, 14.92], [10.34, 12.06, 15.23], [6.16, 10.64, 15.72], [10.29, 14.5, 15.92], [6.17, 13.06, 16.31], [8.26, 11.67, 16.75], [6.18, 15.49, 17.04], [8.24, 14.09, 17.37], [10.32, 12.68, 17.74], [6.19, 11.25, 18.13], [10.31, 15.08, 18.42], [6.18, 13.67, 18.8], [8.26, 12.26, 19.17], [10.33, 10.85, 19.52], [8.24, 14.68, 19.81], [10.32, 13.27, 20.24], [6.21, 11.87, 20.58], [10.34, 15.68, 20.86], [6.16, 14.28, 21.31], [8.27, 12.87, 21.63], [10.37, 11.43, 22.0], [8.26, 15.24, 22.17], [6.29, 1.03, 12.19]], "top_of_the_easiest_route_A": [[6.18, 1.46, 0.0], [4.1, 2.84, 0.0], [1.8, 4.2, 0.0], [1.98, 0.0, 0.0], [4.14, 0.5, 1.17], [2.09, 2.03, 1.32], [6.15, 3.35, 1.59], [6.15, 3.35, 22.8], [2.09, 2.03, 23.08], [4.14, 0.5, 23.23], [8.25, 6.72, 0.0], [6.16, 8.1, 0.0], [3.86, 9.46, 0.0], [4.05, 5.27, 0.0], [6.21, 5.77, 1.17], [4.15, 7.3, 1.32], [8.21, 8.61, 1.59], [8.21, 8.61, 22.8], [4.15, 7.3, 23.08], [6.21, 5.77, 23.23], [10.31, 11.99, 0.0], [8.23, 13.37, 0.0], [5.92, 14.73, 0.0], [6.11, 10.53, 0.0], [8.27, 11.03, 1.17], [6.22, 12.56, 1.32], [10.28, 13.88, 1.59], [10.28, 13.88, 22.8], [6.22, 12.56, 23.08], [8.27, 11.03, 23.23], [4.13, 4.7, 2.21], [6.24, 0.9, 2.4], [4.14, 2.34, 2.76], [2.03, 3.76, 3.08], [6.21, 5.15, 3.52], [2.08, 1.34, 3.81], [6.19, 2.73, 4.14], [4.12, 4.13, 4.57], [6.21, 0.31, 4.87], [4.14, 1.72, 5.22], [2.06, 3.14, 5.58], [6.18, 4.55, 5.94], [2.06, 0.71, 6.26], [6.2, 2.14, 6.63], [4.12, 3.54, 7.0], [2.06, 4.96, 7.38], [4.13, 1.12, 7.62], [2.06, 2.52, 8.05], [6.15, 3.95, 8.42], [2.03, 0.06, 8.67], [6.2, 1.54, 9.1], [4.08, 2.94, 9.5], [2.04, 4.31, 9.93], [4.14, 0.51, 9.95], [2.03, 1.81, 10.5], [6.09, 3.19, 10.91], [4.18, 4.96, 11.02], [6.38, 5.2, 12.21], [6.46, 1.03, 12.17], [4.18, 4.96, 13.38], [6.08, 3.18, 13.47], [2.02, 1.81, 13.89], [4.13, 0.51, 14.46], [2.03, 4.3, 14.46], [4.07, 2.93, 14.89], [6.19, 1.53, 15.3], [2.02, 0.06, 15.73], [6.14, 3.94, 15.97], [2.06, 2.52, 16.34], [4.12, 1.12, 16.77], [2.06, 4.95, 17.02], [4.11, 3.54, 17.39], [6.19, 2.14, 17.77], [2.05, 0.71, 18.13], [6.18, 4.54, 18.46], [2.05, 3.14, 18.82], [4.14, 1.72, 19.18], [6.2, 0.31, 19.53], [4.11, 4.13, 19.83], [6.19, 2.73, 20.26], [2.08, 1.34, 20.58], [6.21, 5.15, 20.88], [2.03, 3.76, 21.32], [4.14, 2.33, 21.64], [6.24, 0.9, 22.0], [4.13, 4.7, 22.18], [6.2, 9.97, 2.22], [8.31, 6.17, 2.4], [6.2, 7.61, 2.76], [4.1, 9.02, 3.08], [8.28, 10.42, 3.52], [4.14, 6.6, 3.8], [8.26, 8.0, 4.14], [6.19, 9.41, 4.57], [8.26, 5.58, 4.86], [6.2, 7.0, 5.21], [4.12, 8.4, 5.57], [8.27, 9.82, 5.97], [4.12, 5.98, 6.25], [8.26, 7.4, 6.62], [6.2, 8.82, 6.98], [4.12, 10.23, 7.33], [6.19, 6.4, 7.62], [4.12, 7.81, 8.03], [8.28, 9.21, 8.44], [4.11, 5.4, 8.67], [8.27, 6.76, 9.07], [6.2, 8.23, 9.39], [4.11, 9.69, 9.78], [6.21, 5.89, 10.01], [4.2, 7.33, 10.49], [8.19, 8.44, 10.91], [6.19, 9.99, 11.05], [9.32, 10.14, 12.2], [4.08, 9.12, 12.2], [6.16, 7.64, 12.19], [8.54, 6.27, 12.18], [6.18, 9.98, 13.35], [8.18, 8.43, 13.48], [4.2, 7.33, 13.9], [6.2, 5.9, 14.4], [4.1, 9.69, 14.62], [6.2, 8.23, 15.01], [8.27, 6.76, 15.33], [4.1, 5.4, 15.72], [8.27, 9.21, 15.95], [4.11, 7.81, 16.36], [6.19, 6.4, 16.77], [4.11, 10.23, 17.07], [6.19, 8.82, 17.42], [8.26, 7.4, 17.77], [4.12, 5.98, 18.14], [8.26, 9.82, 18.43], [4.11, 8.4, 18.83], [6.2, 6.99, 19.18], [8.26, 5.58, 19.53], [6.18, 9.41, 19.82], [8.26, 8.0, 20.25], [4.14, 6.6, 20.59], [8.27, 10.42, 20.87], [4.09, 9.02, 21.32], [6.2, 7.6, 21.64], [8.31, 6.17, 22.0], [6.2, 9.97, 22.18], [8.26, 15.23, 2.22], [10.37, 11.43, 2.4], [8.27, 12.86, 2.76], [6.16, 14.29, 3.07], [10.34, 15.67, 3.52], [6.21, 11.87, 3.81], [10.32, 13.25, 4.15], [8.24, 14.66, 4.57], [10.33, 10.83, 4.87], [8.27, 12.24, 5.24], [6.18, 13.67, 5.57], [10.32, 15.06, 5.94], [6.2, 11.26, 6.28], [10.32, 12.63, 6.65], [8.24, 14.04, 6.99], [6.16, 15.48, 7.33], [8.28, 11.64, 7.72], [6.18, 13.08, 8.06], [10.3, 14.41, 8.39], [6.2, 10.66, 8.7], [10.34, 12.02, 9.24], [8.23, 13.39, 9.49], [6.1, 14.89, 9.83], [8.26, 11.02, 10.2], [6.18, 12.41, 10.57], [10.28, 13.95, 10.91], [8.2, 15.23, 11.04], [10.01, 16.52, 12.2], [6.22, 14.2, 12.2], [8.33, 12.75, 12.2], [10.84, 11.91, 12.2], [8.19, 15.23, 13.36], [10.28, 13.95, 13.48], [6.17, 12.4, 13.82], [8.25, 11.02, 14.18], [6.09, 14.89, 14.56], [8.22, 13.39, 14.9], [10.34, 12.01, 15.14], [6.2, 10.66, 15.69], [10.29, 14.41, 16.0], [6.18, 13.08, 16.33], [8.28, 11.64, 16.67], [6.16, 15.47, 17.07], [8.24, 14.04, 17.4], [10.32, 12.62, 17.74], [6.2, 11.26, 18.11], [10.31, 15.06, 18.45], [6.18, 13.67, 18.83], [8.26, 12.24, 19.15], [10.33, 10.83, 19.52], [8.24, 14.66, 19.83], [10.32, 13.25, 20.25], [6.21, 11.87, 20.58], [10.34, 15.67, 20.88], [6.16, 14.29, 21.33], [8.27, 12.86, 21.63], [10.37, 11.43, 22.0], [8.26, 15.23, 22.18], [3.12, 3.16, 12.2]]}, "run_times": ["search for forms and paths on the learned potential PET-MAD, 25 runs (107 to 205 atoms): 1 to 5,005 s each on 8 vCPUs (AMD EPYC, AMD EPYC 9755, Intel Xeon).", "search for forms and paths on the learned potential PET-MAD, 3 runs (203 to 205 atoms): 68 to 6,262 s each on 16 vCPUs (AMD EPYC 9755, Intel Xeon).", "r²SCAN relaxations of forms, paths and saddles in the DFT code, 80 runs (203 to 205 atoms): 134 to 2,445 s each on 16 vCPUs (AMD EPYC, AMD EPYC 9755, Intel Xeon, Intel Xeon 6975P-C, Intel Xeon Platinum 8488C).", "r²SCAN single point, with a search for lower electronic states, in the DFT code, 29 runs (107 to 205 atoms): 43 to 74 s each on one H100.", "PBEsol stresses of the perfect crystal, for its lattice, in the DFT code (1 atoms): 4 s on 16 vCPUs (AMD EPYC).", "PBEsol single point, with a search for lower electronic states, in the DFT code, 11 runs (203 to 205 atoms): 28 to 44 s each on one H100.", "RPBE stresses of the perfect crystal, for its lattice, in the DFT code (1 atoms): 5 s on 16 vCPUs (AMD EPYC).", "RPBE single point, with a search for lower electronic states, in the DFT code, 11 runs (203 to 205 atoms): 31 to 43 s each on one H100.", "r²SCAN relaxations of forms, paths and saddles in the DFT code, 17 runs (205 atoms): 11 to 39 s each on one H100.", "force constants on the learned potential PET-MAD, from which DFT's optimiser starts, 13 runs (205 atoms): 69 to 105 s each on 8 vCPUs (AMD EPYC 9755).", "r²SCAN single point, with a search for lower electronic states, in the DFT code, 5 runs (107 to 204 atoms): 30 to 58 s each on one H200.", "PBEsol single point, with a search for lower electronic states, in the DFT code (204 atoms): 28 s on one H200.", "RPBE single point, with a search for lower electronic states, in the DFT code (204 atoms): 30 s on one H200.", "r²SCAN relaxations of forms, paths and saddles in the DFT code, 8 runs (107 to 108 atoms): 97 to 443 s each on 8 vCPUs (AMD EPYC).", "PBEsol single point, with a search for lower electronic states, in the DFT code, 5 runs (107 to 108 atoms): 311 to 351 s each on 8 vCPUs (AMD EPYC).", "RPBE single point, with a search for lower electronic states, in the DFT code, 5 runs (107 to 108 atoms): 339 to 349 s each on 8 vCPUs (AMD EPYC).", "r²SCAN single point, with a search for lower electronic states, in the DFT code (108 atoms): 371 s on 16 vCPUs (AMD EPYC)."]}